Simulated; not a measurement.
{"series": "The ideal strength of LiNbO3-type crystals in compression along [1 0 -1 0]", "what_changes": "the crystal", "about": "These values are gathered from the members' own records, and the series may have further members that aren't given here. A pair of members is compared in the methods that have both. The methods disagree on it if two put it in opposite orders, each by more than any stated margin, and it's otherwise too close to tell if one is within that margin. Signs are counted likewise. A percentage is null where the mean size is within the margin. Agreement between methods doesn't show that they're right.", "quantities": [{"quantity": "the peak stress, in GPa", "methods_and_checks": ["The ideal strength is the first peak of the true stress against the engineering strain, along a path that keeps the cell's periodicity and the symmetry that the load leaves. It is an upper bound for a crystal with no defects, and real ones usually fail far below it. Each functional followed its own path in VASP 6.6.1 (a patched build), but any value of HSE06's is an estimate from a single point. Values of this sort haven't been checked against measurements."], "members": [{"member": "LiNbO3-type LiNbO3", "note": "In r²SCAN the path becomes unstable at about 16.6% strain and 40.6 GPa, which is 79% of its highest stress, by a long elastic wave that runs along about (0, 0.1, 1) in x, y and z and moves the atoms along (1, 0, 0). Beyond that the crystal would leave this path. It may fail there, or turn into a less symmetric form that carries more, which wasn't followed.", "r2SCAN": 51.5, "PBEsol": 47.4, "RPBE": 37.0, "HSE06": 54.0}, {"member": "LiNbO3-type LiTaO3", "note": "In r²SCAN the path becomes unstable at about 17.6% strain and 48.5 GPa, which is 88% of its highest stress, by a long elastic wave that runs along about (0, 0.1, 1) in x, y and z and moves the atoms along (1, 0, 0). Beyond that the crystal would leave this path. It may fail there, or turn into a less symmetric form that carries more, which wasn't followed. In RPBE the structure changes abruptly, or the stress dips, just past 20.8% strain and 49.1 GPa, so its highest stress may be another form's.", "r2SCAN": 55.3, "PBEsol": 48.9, "RPBE": 50.4, "HSE06": 56.5}], "agreement": {"margin": 0.2, "all methods": {"on_each_member's_sign": {"agree": 2, "disagree": 0}, "on_each_pair's_order": {"agree": 1, "disagree": 0}}, "PBEsol against r2SCAN": {"on_each_member's_sign": {"agree": 2, "disagree": 0}, "on_each_pair's_order": {"agree": 1, "disagree": 0}, "mean_difference": -5.25, "mean_absolute_difference_as_percent_of_the_mean_size": 9.8, "mean_absolute_difference_in_changes_between_members_as_percent_of_their_mean_size": 60.5}, "RPBE against r2SCAN": {"on_each_member's_sign": {"agree": 2, "disagree": 0}, "on_each_pair's_order": {"agree": 1, "disagree": 0}, "mean_difference": -9.7, "mean_absolute_difference_as_percent_of_the_mean_size": 18.2, "mean_absolute_difference_in_changes_between_members_as_percent_of_their_mean_size": 252.6}, "HSE06 against r2SCAN": {"on_each_member's_sign": {"agree": 2, "disagree": 0}, "on_each_pair's_order": {"agree": 1, "disagree": 0}, "mean_difference": 1.85, "mean_absolute_difference_as_percent_of_the_mean_size": 3.5, "mean_absolute_difference_in_changes_between_members_as_percent_of_their_mean_size": 34.2}}}, {"quantity": "the strain at the peak, in per cent", "methods_and_checks": ["The ideal strength is the first peak of the true stress against the engineering strain, along a path that keeps the cell's periodicity and the symmetry that the load leaves. It is an upper bound for a crystal with no defects, and real ones usually fail far below it. Each functional followed its own path in VASP 6.6.1 (a patched build), but any value of HSE06's is an estimate from a single point. Values of this sort haven't been checked against measurements."], "members": [{"member": "LiNbO3-type LiNbO3", "note": "In r²SCAN the path becomes unstable at about 16.6% strain and 40.6 GPa, which is 79% of its highest stress, by a long elastic wave that runs along about (0, 0.1, 1) in x, y and z and moves the atoms along (1, 0, 0). Beyond that the crystal would leave this path. It may fail there, or turn into a less symmetric form that carries more, which wasn't followed.", "r2SCAN": 22.0, "PBEsol": 21.0, "RPBE": 17.5}, {"member": "LiNbO3-type LiTaO3", "note": "In r²SCAN the path becomes unstable at about 17.6% strain and 48.5 GPa, which is 88% of its highest stress, by a long elastic wave that runs along about (0, 0.1, 1) in x, y and z and moves the atoms along (1, 0, 0). Beyond that the crystal would leave this path. It may fail there, or turn into a less symmetric form that carries more, which wasn't followed. In RPBE the structure changes abruptly, or the stress dips, just past 20.8% strain and 49.1 GPa, so its highest stress may be another form's.", "r2SCAN": 21.0, "PBEsol": 20.0, "RPBE": 21.0}], "agreement": {"margin": 2.0, "all methods": {"on_each_member's_sign": {"agree": 2, "disagree": 0}, "on_each_pair's_order": {"agree": 0, "disagree": 0, "too_close_to_tell": 1}}, "PBEsol against r2SCAN": {"on_each_member's_sign": {"agree": 2, "disagree": 0}, "on_each_pair's_order": {"agree": 0, "disagree": 0, "too_close_to_tell": 1}, "mean_difference": -1.0, "mean_absolute_difference_as_percent_of_the_mean_size": 4.7, "mean_absolute_difference_in_changes_between_members_as_percent_of_their_mean_size": null}, "RPBE against r2SCAN": {"on_each_member's_sign": {"agree": 2, "disagree": 0}, "on_each_pair's_order": {"agree": 0, "disagree": 0, "too_close_to_tell": 1}, "mean_difference": -2.25, "mean_absolute_difference_as_percent_of_the_mean_size": 10.5, "mean_absolute_difference_in_changes_between_members_as_percent_of_their_mean_size": null}}}]}